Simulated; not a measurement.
{"formula": "BaPd4Si4", "space_group": "I4/m", "property": "plasma frequency and Fermi velocity", "method": {"name": "r²SCAN", "program": "The DFT code and BoltzTraP2 26.3.1", "known_error": "In our tests on 28 metals, its plasma frequencies missed the measured ones by 13% in the median and were mostly too high, most of all in the magnets Fe and FeSn, at 1.7 and 2.6 times the measured."}, "notes": ["BoltzTraP2 interpolated the bands from 10410 irreducible k-points. The sums over the Fermi surface are at 300 K, without spin–orbit coupling. The plasma frequency is Drude's, unscreened. All electrons are taken to have one mean free path λ, which isn't calculated. Correlations that make electrons heavier are left out."], "caution": "The crystal's structure or ground state is in some doubt; see the notes after the results.", "values": {"plasma_frequency_eV": 1.89, "rms_fermi_velocity_1e5_m_per_s": 3.83, "resistivity_times_mean_free_path_1e-16_ohm_m2": 64.6, "lowest_plasma_frequency_eV": 1.57, "highest_plasma_frequency_eV": 2.4, "resistivity_times_mean_free_path_along_best_axis_1e-16_ohm_m2": 42.5, "resistivity_times_mean_free_path_along_worst_axis_1e-16_ohm_m2": 87.3}, "structure": {"cell": {"a": 8.474, "c": 4.584}, "sites": [["Ba", "2a", 0, 0, 0], ["Pd", "8h", 0.1894, 0.334, 0], ["Si", "8h", 0.1162, 0.6098, 0]], "relaxed_in": "r²SCAN", "starting_structure": "a guess, made by putting other elements into another crystal's structure, and relaxing or resizing it with learned potentials"}, "ground_state": {"method": "r²SCAN", "program": "dft", "energy_above_hull_meV_per_atom": 0, "magnetic_order": "none"}, "notes_on_the_results": {"notes": ["The plasma frequency is 1.57 eV in the ab plane and 2.40 along c, with a root mean square of 1.89. On their own k-mesh, these sums have 0.17 states per eV and atom at the Fermi level.", "The resistivity times λ is 87.3 × 10⁻¹⁶ Ω m² in the ab plane and 42.5 along c, with a harmonic mean of 64.6.", "The remaining notes are on the crystal's structure and ground state.", "Learned potentials relaxed some other structures of this formula and put them higher, and DFT didn't calculate them, so one may still be lower."]}, "run_times": {"this_property": ["r²SCAN single point with band energies (9 atoms, 320 k-points, bands at 75 k-points): 24 s on 4 vCPUs (AMD EPYC).", "r²SCAN single point with band energies, 18 runs (9 atoms, 320 k-points): from 9 s (bands at 181 k-points) to 30 s (bands at 1,487 k-points) on 16 vCPUs (AMD EPYC), summing to 5.6 min.", "BoltzTraP2, band interpolation and Boltzmann transport, 4 runs (9 atoms, 3 bands): from 4 s (181 irreducible k-points) to 14 s (1,352 irreducible k-points) on 4 vCPUs (AMD EPYC), summing to 29 s.", "BoltzTraP2, band interpolation and Boltzmann transport, 2 runs (9 atoms, 3 bands): 57 s (4,088 irreducible k-points) and 6.5 min (10,410 irreducible k-points) on 32 vCPUs (AMD EPYC).", "Together these used 5.5 vCPU-hours."]}}